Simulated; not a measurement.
{"series": "Wet etching by HO₂⁻, as an oxidant, with 3 further water molecules: Si(GeH₃)–GeH₃, with OH or F on the centre", "what_changes": "the number of F groups on the centre", "about": "These values are gathered from the members' own records, and the series may have further members that aren't given here. A pair of members is compared in the methods that have both. The methods disagree on it if two put it in opposite orders, each by more than any stated margin, and it's otherwise too close to tell if one is within that margin. Signs are counted likewise. A percentage is null where the mean size is within the margin. Agreement between methods doesn't show that they're right.", "quantities": [{"quantity": "the free-energy barrier at 25 °C, in kJ/mol, as the largest rise from the separate reactants, their complex or an intermediate", "methods_and_checks": ["Each cluster is a free molecule, whose name gives the bond that breaks after a dash, or as atoms 1 and 2 of its SMILES, and one step's rate isn't a film's etch rate. The functionals' values are def2-TZVPD single points by PySCF 2.15.1, in SMD water unless another continuum is named, on B3LYP-D4's structures, which a learned potential proposed, and with B3LYP-D4's vibrations. Any CCSD(T) is Psi4 1.11's DLPNO, with MP2's correction to the basis limit and ωB97M-V's solvation. The separate reactants are the cluster alone, and the etchant with its waters, each at 1 mol/L but for water, which is pure. Every method's barrier is along the path whose top is the lowest found by ωB97M-V, though it may start from a minimum beside that path, and every method's highest free energy is on that same path, which needn't be the lowest by the other methods. These calculations missed their check against measurements. ωB97M-V's barriers are 13 kJ/mol (17%) off on average for molecules in water, and order 49 of 53 clearly different pairs rightly, but its differences are about as far off as the measured ones are large. Against films' etch rates it's 27 kJ/mol (30%) off for Si, Ge and their compounds, and 44 (54%) too low for metals' oxides. It orders only 24 of 35 clear pairs of films rightly, and wrongly makes nitride faster than silica in dilute HF, and Ge slower than Si in H₂O₂.", "In our oxidations by peroxides, ωB97M-V is on average 14 kJ/mol (about 12% of the barrier) above CCSD(T) at 100 highest saddles whose O–O is over 1.7 Å, by up to 49, but on average level with it at 292 shorter ones. So a barrier with a long O–O is probably too high, and its choice between two mechanisms with unlike O–O lengths is unreliable.", "The products' complex is the lowest oxidised form that was found, which may lie further steps beyond the last saddle."], "members": [{"member": "Si(GeH₃)(OH)₂–GeH₃", "note": "Oxidation in several steps.", "ωB97M-V": 34.1, "PBE0-D3(BJ)": 44.4, "r²SCAN-D4": 40.2, "LC-ωPBE-D3(BJ)": 53.9, "CCSD(T)": 40.8, "ωB97M-V in C-PCM": 37.6}, {"member": "Si(GeH₃)(OH)F–GeH₃", "note": "Oxidation in several steps.", "ωB97M-V": 45.9, "PBE0-D3(BJ)": 44.7, "r²SCAN-D4": 40.6, "ωB97M-V in C-PCM": 43.3}, {"member": "Si(GeH₃)F₂–GeH₃", "note": "Oxidation in several steps. Its record lists a doubt.", "ωB97M-V": 36.5, "PBE0-D3(BJ)": 40.6, "r²SCAN-D4": 34.9, "LC-ωPBE-D3(BJ)": 43.5, "ωB97M-V in C-PCM": 40.3}]}, {"quantity": "the path's highest free energy above the separate reactants at 25 °C, in kJ/mol", "methods_and_checks": ["Each cluster is a free molecule, whose name gives the bond that breaks after a dash, or as atoms 1 and 2 of its SMILES, and one step's rate isn't a film's etch rate. The functionals' values are def2-TZVPD single points by PySCF 2.15.1, in SMD water unless another continuum is named, on B3LYP-D4's structures, which a learned potential proposed, and with B3LYP-D4's vibrations. Any CCSD(T) is Psi4 1.11's DLPNO, with MP2's correction to the basis limit and ωB97M-V's solvation. The separate reactants are the cluster alone, and the etchant with its waters, each at 1 mol/L but for water, which is pure. Every method's barrier is along the path whose top is the lowest found by ωB97M-V, though it may start from a minimum beside that path, and every method's highest free energy is on that same path, which needn't be the lowest by the other methods. These calculations missed their check against measurements. ωB97M-V's barriers are 13 kJ/mol (17%) off on average for molecules in water, and order 49 of 53 clearly different pairs rightly, but its differences are about as far off as the measured ones are large. Against films' etch rates it's 27 kJ/mol (30%) off for Si, Ge and their compounds, and 44 (54%) too low for metals' oxides. It orders only 24 of 35 clear pairs of films rightly, and wrongly makes nitride faster than silica in dilute HF, and Ge slower than Si in H₂O₂.", "In our oxidations by peroxides, ωB97M-V is on average 14 kJ/mol (about 12% of the barrier) above CCSD(T) at 100 highest saddles whose O–O is over 1.7 Å, by up to 49, but on average level with it at 292 shorter ones. So a barrier with a long O–O is probably too high, and its choice between two mechanisms with unlike O–O lengths is unreliable.", "The products' complex is the lowest oxidised form that was found, which may lie further steps beyond the last saddle."], "members": [{"member": "Si(GeH₃)(OH)₂–GeH₃", "ωB97M-V": 30.0, "PBE0-D3(BJ)": 34.7, "r²SCAN-D4": 26.5, "LC-ωPBE-D3(BJ)": 53.3, "CCSD(T)": 35.6, "ωB97M-V in C-PCM": 24.7}, {"member": "Si(GeH₃)(OH)F–GeH₃", "ωB97M-V": 31.0, "PBE0-D3(BJ)": 30.8, "r²SCAN-D4": 23.9, "ωB97M-V in C-PCM": 23.4}, {"member": "Si(GeH₃)F₂–GeH₃", "ωB97M-V": 36.5, "PBE0-D3(BJ)": 40.6, "r²SCAN-D4": 34.9, "LC-ωPBE-D3(BJ)": 42.6, "ωB97M-V in C-PCM": 40.3}]}]}